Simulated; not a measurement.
{"property": "nucleation of a metal on a surface: a small cluster, flat against heaped", "metal": "Zn", "atoms": 5, "substrate": "α-cristobalite SiO₂(101) with 4.9 single silanols per nm²", "series": ["Zn clusters on α-cristobalite SiO₂(101) with 4.9 single silanols per nm², by the number of atoms", "Clusters of 5 atoms on α-cristobalite SiO₂(101) with 4.9 single silanols per nm², by the metal", "Clusters of 5 Zn atoms, by the substrate"], "slab": "The slab was cut from the bulk crystal, with two sheets of tetrahedra. Its lowest layers are held at the bulk's places, and their cut bonds are capped with H. Its top was annealed with the learned potential PET-MAD-S 1.6, and r²SCAN+rVV10 then chose among several forms. Its cell has 112 atoms.", "method": "Plane-wave PAW DFT, with a dipole correction, a 2×2 k-mesh and 0.03 eV of Gaussian smearing, from which the energies are extrapolated to none. r²SCAN+rVV10 (cutoff 570 eV) chose the structures. PBEsol (510 eV) and rev-vdW-DF2 (510 eV) relaxed those again wherever they give a value, with no wider search. All are on r²SCAN+rVV10's lattice. In the DFT code each final energy had a search for lower electronic states with collinear spins, which doesn't try every magnetic order. There is no spin–orbit, zero-point or thermal term, and no vibrations were calculated. The free atom is in each method's lowest state, which needn't be the real atom's.", "search": "The learned potentials PET-MAD-S v1.6.0 and PET-OMat-S v1.0.0 (with D3) and a third one relaxed 530 random, grown and altered starts, and any that split or came within 4.3 Å of its periodic image was dropped. r²SCAN+rVV10 at 450 eV on a 1×1 k-mesh shifted off Γ began to relax 21 of their low structures, and went on with 8, of which 4 had the full settings. A potential also chose some of the relaxations' steps, but every structure here ends on DFT's own forces (at most 0.06 eV/Å, or 0.08 in the other relaxed methods).", "definitions": "A cluster is heaped if an atom sits on top of others, or stands over 1.2 Å above one and clearly further from the slab, so an upright one counts. Any other is called flat, and can be tilted, puckered or even three-dimensional. Either may be a saddle. One under which a bond of the slab has parted counts apart, as reacted. Reactions, alloying and defects weren't searched for. But for their difference, the energies are of the lower of flat and heaped, and a positive binding is a gain.", "known_errors": "This method missed our own marks against measurements. In r²SCAN+rVV10, dimers' binding on metals had a median error of 47% (0.09 eV; always guessing the measured median gives 34%), too strong in 6 of 14, with the right sign in 10 of 11 changes over 0.1 eV. Lone atoms' binding, nearly all on metals, had a median error of 26% (0.53 eV; always guessing the measured median gives 15%), too strong in 21 of 26, with the right sign in 48 of 62 changes over 0.1 eV. Whether the flat cluster of six is the lower gave the observed wetting in 50 of 59 pairs, and wrongly said 'wets' in 9 and 'does not wet' in 0, while guessing that metals alone are wetted gets 50. No nitride, silica or passivated face was among these. A search of twice the effort from another seed, on 25 random pairs of this sort, ended over 0.1 eV lower for 8 of 129 structures and as much higher for 1 (by at most 1.2 eV, or 11% of that one's binding against free atoms). It found 6 forms that the first hadn't, and missed 3. With a denser mesh (and a metal one layer thicker) or a wider sheet, the binding per atom of 12 clusters of four against free atoms moved by at most 0.09 eV (2%). Heaped less flat moved by at most 0.11 eV (10% of its mean size), but for one case whose new search missed the lowest heap, by 2.0 eV.", "doubts": ["Some of these results are doubtful; see the notes after them."], "note": "Its flat form's atoms differ in height by 1.4 Å, so that form isn't a level layer.", "energies_eV": {"heaped less flat, for the whole cluster (positive if flat is lower)": {"r²SCAN+rVV10": -0.55, "PBEsol": -0.67, "rev-vdW-DF2": -0.22}, "binding per atom, against lone adatoms": {"r²SCAN+rVV10": 0.33, "PBEsol": 0.38, "rev-vdW-DF2": 0.12}, "binding of the last atom, against a lone adatom": {"r²SCAN+rVV10": 0.27, "PBEsol": 0.3, "rev-vdW-DF2": 0.09}, "energy per atom over the bulk metal": {"r²SCAN+rVV10": 1.2, "PBEsol": 1.14, "rev-vdW-DF2": 0.86}, "binding per atom, against free atoms": {"r²SCAN+rVV10": 0.48, "PBEsol": 0.44, "rev-vdW-DF2": 0.24}, "binding against two clusters, of 3 and 2 atoms": {"r²SCAN+rVV10": 1.0, "PBEsol": 1.17, "rev-vdW-DF2": 0.41}}, "agreement_on_the_sign": {"heaped less flat, for the whole cluster (positive if flat is lower)": "all 3 methods agree", "binding per atom, against lone adatoms": "all 3 methods agree"}, "structures_in_r²SCAN+rVV10": {"surface_cell_ang": [[12.86, 0.0], [-2.05, 12.69]], "flat": {"shape": "three-dimensional", "raised_atoms": 0, "distances_between_neighbours_ang": [2.62, 2.65, 2.66, 2.69, 2.73, 2.74], "each_atom's_nearest_in_the_slab_ang": ["H 2.70, O 3.03", "H 3.11, O 3.23, H 3.28", "O 2.89", "H 3.35", "O 3.30"], "heights_over_the_clean_slab's_highest_atom_but_H_ang": [2.16, 2.55, 2.51, 1.21, 1.24], "largest_move_of_a_slab_atom_but_H_ang": 0.35, "bader_charge_e": 0.15, "atoms'_Hirshfeld_moments_muB": [0.0, 0.0, 0.0, 0.0, 0.0], "moment_of_the_cell_muB": 0.0, "highest_filled_and_lowest_empty_level_on_the_mesh_from_the_vacuum_eV": [-4.92, -2.59], "binding_within_the_cluster_lifted_off_and_frozen_eV": 1.08, "binding_of_that_frozen_cluster_to_the_slab_eV": 0.79, "distance_to_its_periodic_image_ang": 8.1, "atoms_from_its_middle_ang": ["Zn -2.46 0.29 0.23", "Zn 0.86 -2.35 0.62", "Zn 0.14 0.21 0.58", "Zn -0.90 2.32 -0.72", "Zn 2.36 -0.47 -0.70"], "nearest_slab_atoms_ang": ["H -4.13 1.69 -1.36", "O -0.74 -1.06 -1.87", "H -1.02 -1.98 -1.84", "H 0.23 -4.41 -1.85", "O 0.62 0.66 -3.27"]}, "heaped": {"shape": "three-dimensional", "raised_atoms": 2, "distances_between_neighbours_ang": [2.47, 2.57, 2.58, 2.61, 2.67, 2.72, 2.79, 2.82, 2.87], "each_atom's_nearest_in_the_slab_ang": ["H 4.56", "O 2.19", "H 2.72", "H 2.87", "H 2.70"], "heights_over_the_clean_slab's_highest_atom_but_H_ang": [3.59, 1.22, 1.64, 1.79, 2.79], "largest_move_of_a_slab_atom_but_H_ang": 0.27, "bader_charge_e": 0.11, "atoms'_Hirshfeld_moments_muB": [0.0, 0.0, 0.0, 0.0, 0.0], "moment_of_the_cell_muB": 0.0, "highest_filled_and_lowest_empty_level_on_the_mesh_from_the_vacuum_eV": [-4.9, -2.54], "binding_within_the_cluster_lifted_off_and_frozen_eV": 1.67, "binding_of_that_frozen_cluster_to_the_slab_eV": 0.74, "distance_to_its_periodic_image_ang": 8.6, "atoms_from_its_middle_ang": ["Zn 0.25 -0.30 1.38", "Zn 1.15 0.21 -0.99", "Zn -0.17 -2.31 -0.56", "Zn -1.36 0.22 -0.42", "Zn 0.13 2.18 0.59"], "nearest_slab_atoms_ang": ["O 2.71 -0.14 -2.48", "H -1.04 2.73 -1.78", "H -2.52 -3.21 -1.60", "H 3.63 0.04 -2.22", "H 2.39 3.80 -1.36"]}}, "lone_adatom": {"binding_against_the_free_atom_eV": {"r²SCAN+rVV10": 0.16, "PBEsol": 0.07, "rev-vdW-DF2": 0.12}, "in_r²SCAN+rVV10": {"each_atom's_nearest_in_the_slab_ang": ["H 3.15, O 3.47, O 3.56, O 3.57, O 3.62"], "heights_over_the_clean_slab's_highest_atom_but_H_ang": [1.18], "largest_move_of_a_slab_atom_but_H_ang": 0.13, "bader_charge_e": 0.05, "atoms'_Hirshfeld_moments_muB": [0.0], "moment_of_the_cell_muB": 0.0, "highest_filled_and_lowest_empty_level_on_the_mesh_from_the_vacuum_eV": [-6.06, -1.5]}}, "free_atom's_unpaired_electrons": {"r²SCAN+rVV10": 0.0, "PBEsol": 0.0, "rev-vdW-DF2": 0.0, "HSE06+D3(BJ)": 0.0}, "bulk_metal_cohesive_energy_eV": {"r²SCAN+rVV10": 1.69, "PBEsol": 1.58, "rev-vdW-DF2": 1.1}, "clean_slab_in_r²SCAN+rVV10": {"band_edges_from_the_vacuum_on_a_2x2_mesh_through_Gamma_eV": [-8.31, -1.59]}, "other_runs": "Those of the lone adatom, the clean slab and the other references are in this pair's record of two atoms, and each smaller cluster's in its own.", "notes_on_the_results": {"doubts": ["With 5 Zn a learned potential gave a lower structure that came too near its periodic image, such as an endless chain, so a larger cell may hold a lower and longer shape."]}, "run_times": ["relaxations with a learned potential, and not DFT, 5 runs (117 atoms): 1 to 26 s each on one shared H100.", "search for a cluster's structures on the learned potential PET-MAD-S v1.6.0 (117 atoms): 1,803 s on 8 vCPUs (AMD EPYC).", "search for a cluster's structures on the learned potential PET-OMat-S v1.0.0 (117 atoms): 2,196 s on 8 vCPUs (AMD EPYC).", "r²SCAN+rVV10 points of a first look at a cluster, in the DFT code, 8 runs (117 atoms): 91 to 271 s each on 8 vCPUs (AMD EPYC, AMD EPYC 9755, Intel Xeon).", "r²SCAN+rVV10 points of a first look at a cluster (first steps chosen on PET-MAD-S v1.6.0, corrected to them), in the DFT code, 8 runs (117 atoms): 127 to 316 s each on 8 vCPUs (AMD EPYC, AMD EPYC 9755, Intel Xeon).", "r²SCAN+rVV10 points of a first look at a cluster (first steps chosen on PET-OMat-S v1.0.0, corrected to them), in the DFT code, 5 runs (117 atoms): 141 to 439 s each on 8 vCPUs (AMD EPYC, AMD EPYC 9755, Intel Xeon).", "r²SCAN+rVV10 points that relax a cluster, in the DFT code, 7 runs (117 atoms): 69 to 402 s each on 8 vCPUs (AMD EPYC, Intel Xeon).", "r²SCAN+rVV10 points that relax a cluster (first steps chosen on PET-OMat-S v1.0.0, corrected to them), in the DFT code (117 atoms): 261 s on 8 vCPUs (AMD EPYC).", "r²SCAN+rVV10 points that relax a cluster, with the search for lower states, in the DFT code, 4 runs (117 atoms): 310 to 811 s each on 16 vCPUs (Intel Xeon).", "PBEsol points that relax a cluster, with the search for lower states, in the DFT code, 2 runs (117 atoms): 173 to 248 s each on 16 vCPUs (Intel Xeon).", "rev-vdW-DF2 points that relax a cluster, with the search for lower states, in the DFT code, 2 runs (117 atoms): 287 to 532 s each on 16 vCPUs (Intel Xeon).", "r²SCAN+rVV10 single points of a cluster lifted off its slab, with the search for lower states, in the DFT code, 2 runs (5 atoms): 114 to 156 s each on 8 vCPUs (Intel Xeon)."]}